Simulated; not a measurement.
{"formula": "Rb3Tl3As2", "space_group": "Cmcm", "property": "plasma frequency and Fermi velocity", "method": {"name": "r²SCAN+rVV10", "program": "The DFT code and BoltzTraP2 26.3.1", "known_error": "In our tests on 28 metals, its plasma frequencies missed the measured ones by 13% in the median and were mostly too high, most of all in the magnets Fe and FeSn, at 1.7 and 2.6 times the measured."}, "notes": ["BoltzTraP2 interpolated the bands from 207 irreducible k-points. The sums over the Fermi surface are at 300 K, without spin–orbit coupling. The plasma frequency is Drude's, unscreened. All electrons are taken to have one mean free path λ, which isn't calculated. Correlations that make electrons heavier are left out."], "caution": "Some of these results are doubtful; see the notes after them.", "structure": {"cell": {"a": 4.829, "b": 13.243, "c": 17.05}, "sites": [["Rb", "4c", 0, 0.1411, 0.25], ["Rb", "8f", 0, 0.443, 0.1023], ["Tl", "4c", 0, 0.8583, 0.25], ["Tl", "8f", 0, 0.1495, 0.0349], ["As", "8f", 0, 0.2689, 0.6155]], "relaxed_in": "r²SCAN+rVV10", "starting_structure": "a guess, made by putting other elements into another crystal's structure, and relaxing or resizing it with learned potentials"}, "values": {"plasma_frequency_eV": 0.97, "rms_fermi_velocity_1e5_m_per_s": 2.14, "resistivity_times_mean_free_path_1e-16_ohm_m2": 131, "lowest_plasma_frequency_eV": 0.64, "highest_plasma_frequency_eV": 1.24, "resistivity_times_mean_free_path_along_best_axis_1e-16_ohm_m2": 97.5, "resistivity_times_mean_free_path_along_worst_axis_1e-16_ohm_m2": 185}, "ground_state": {"method": "r²SCAN+rVV10", "program": "dft", "energy_above_hull_meV_per_atom": 0, "magnetic_order": "none"}, "notes_on_the_results": {"notes": ["The plasma frequency is 1.24 eV along c, 0.94 along a and 0.64 along b, with a root mean square of 0.97. On their own k-mesh, these sums have 0.27 states per eV and atom at the Fermi level.", "The resistivity times λ is 97.5 × 10⁻¹⁶ Ω m² along c, 138 along a and 185 along b, with a harmonic mean of 131.", "In this method it has few carriers, whose number rests on a slight overlap of the bands, so these figures are only rough.", "The remaining notes are on the crystal's structure and ground state.", "Spin–orbit coupling takes the ground state's density of states at the Fermi level from 0.25 to 0.31 per eV per atom."]}, "run_times": {"this_property": ["r²SCAN+rVV10 single point with band energies, 5 runs (16 atoms, 96 k-points): from 18 s (bands at 40 k-points) to 78 s (bands at 320 k-points) on 16 vCPUs (Intel Xeon), summing to 3.8 min.", "BoltzTraP2, band interpolation and Boltzmann transport, 3 runs (16 atoms): from 2 s (6 bands, 96 irreducible k-points) to 3 s (6 bands, 207 irreducible k-points) on 4 vCPUs (AMD EPYC), summing to 8 s.", "Together these used 61 vCPU-minutes."]}}